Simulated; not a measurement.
{"series": "Wet etching by H₃O⁺ (hydrolysis), with 3 further water molecules: Si(NH₂)–NHSiH₃, with NH₂ or NHSiH₃ on the centre", "what_changes": "the number of NHSiH₃ groups on the centre", "about": "These values are gathered from the members' own records, and the series may have further members that aren't given here. A pair of members is compared in the methods that have both. The methods disagree on it if two put it in opposite orders, each by more than any stated margin, and it's otherwise too close to tell if one is within that margin. Signs are counted likewise. A percentage is null where the mean size is within the margin. Agreement between methods doesn't show that they're right.", "quantities": [{"quantity": "the free-energy barrier at 25 °C, in kJ/mol, as the largest rise from the separate reactants, their complex or an intermediate", "methods_and_checks": ["Each cluster is a free molecule, whose name gives the bond that breaks after a dash, or as atoms 1 and 2 of its SMILES, and one step's rate isn't a film's etch rate. The functionals' values are def2-TZVPD single points by PySCF 2.15.1, in SMD water unless another continuum is named, on B3LYP-D4's structures, which a learned potential proposed, and with B3LYP-D4's vibrations. Any CCSD(T) is Psi4 1.11's DLPNO, with MP2's correction to the basis limit and ωB97M-V's solvation. The separate reactants are the cluster alone, and the etchant with its waters, each at 1 mol/L but for water, which is pure. Every method's barrier is along the path whose top is the lowest found by ωB97M-V, though it may start from a minimum beside that path, and every method's highest free energy is on that same path, which needn't be the lowest by the other methods. These calculations missed their check against measurements. ωB97M-V's barriers are 13 kJ/mol (17%) off on average for molecules in water, and order 49 of 53 clearly different pairs rightly, but its differences are about as far off as the measured ones are large. Against films' etch rates it's 27 kJ/mol (30%) off for Si, Ge and their compounds, and 44 (54%) too low for metals' oxides. It orders only 24 of 35 clear pairs of films rightly, and wrongly makes nitride faster than silica in dilute HF, and Ge slower than Si in H₂O₂.", "Water's own path also runs in such a bath, so a barrier above water's doesn't mean that this etchant slows the step."]}, {"quantity": "the path's highest free energy above the separate reactants at 25 °C, in kJ/mol", "methods_and_checks": ["Each cluster is a free molecule, whose name gives the bond that breaks after a dash, or as atoms 1 and 2 of its SMILES, and one step's rate isn't a film's etch rate. The functionals' values are def2-TZVPD single points by PySCF 2.15.1, in SMD water unless another continuum is named, on B3LYP-D4's structures, which a learned potential proposed, and with B3LYP-D4's vibrations. Any CCSD(T) is Psi4 1.11's DLPNO, with MP2's correction to the basis limit and ωB97M-V's solvation. The separate reactants are the cluster alone, and the etchant with its waters, each at 1 mol/L but for water, which is pure. Every method's barrier is along the path whose top is the lowest found by ωB97M-V, though it may start from a minimum beside that path, and every method's highest free energy is on that same path, which needn't be the lowest by the other methods. These calculations missed their check against measurements. ωB97M-V's barriers are 13 kJ/mol (17%) off on average for molecules in water, and order 49 of 53 clearly different pairs rightly, but its differences are about as far off as the measured ones are large. Against films' etch rates it's 27 kJ/mol (30%) off for Si, Ge and their compounds, and 44 (54%) too low for metals' oxides. It orders only 24 of 35 clear pairs of films rightly, and wrongly makes nitride faster than silica in dilute HF, and Ge slower than Si in H₂O₂.", "Water's own path also runs in such a bath, so a barrier above water's doesn't mean that this etchant slows the step."], "members": [{"member": "Si(NH₂)₃–NHSiH₃", "ωB97M-V": 1.2, "PBE0-D3(BJ)": -4.2, "r²SCAN-D4": -4.4, "LC-ωPBE-D3(BJ)": -4.1, "CCSD(T)": 5.3, "ωB97M-V in C-PCM": 1.7}, {"member": "Si(NHSiH₃)(NH₂)₂–NHSiH₃", "ωB97M-V": 9.1, "PBE0-D3(BJ)": 2.7, "r²SCAN-D4": 2.8, "LC-ωPBE-D3(BJ)": 3.8, "ωB97M-V in C-PCM": 10.5}, {"member": "Si(NHSiH₃)₂(NH₂)–NHSiH₃", "ωB97M-V": 17.9, "PBE0-D3(BJ)": 17.4, "r²SCAN-D4": 18.0, "LC-ωPBE-D3(BJ)": 16.2, "ωB97M-V in C-PCM": 23.7}], "agreement": {"margin": 4.0, "all methods": {"on_each_member's_sign": {"agree": 1, "disagree": 1, "too_close_to_tell": 1}, "on_each_pair's_order": {"agree": 3, "disagree": 0}}, "PBE0-D3(BJ) against ωB97M-V": {"on_each_member's_sign": {"agree": 1, "disagree": 0, "too_close_to_tell": 2}, "on_each_pair's_order": {"agree": 3, "disagree": 0}, "mean_difference": -4.1, "mean_absolute_difference_as_percent_of_the_mean_size": 43.6, "mean_absolute_difference_in_changes_between_members_as_percent_of_their_mean_size": 35.3}, "r²SCAN-D4 against ωB97M-V": {"on_each_member's_sign": {"agree": 1, "disagree": 0, "too_close_to_tell": 2}, "on_each_pair's_order": {"agree": 3, "disagree": 0}, "mean_difference": -3.93, "mean_absolute_difference_as_percent_of_the_mean_size": 42.6, "mean_absolute_difference_in_changes_between_members_as_percent_of_their_mean_size": 38.3}, "LC-ωPBE-D3(BJ) against ωB97M-V": {"on_each_member's_sign": {"agree": 1, "disagree": 0, "too_close_to_tell": 2}, "on_each_pair's_order": {"agree": 3, "disagree": 0}, "mean_difference": -4.1, "mean_absolute_difference_as_percent_of_the_mean_size": 43.6, "mean_absolute_difference_in_changes_between_members_as_percent_of_their_mean_size": 21.6}, "ωB97M-V in C-PCM against ωB97M-V": {"on_each_member's_sign": {"agree": 2, "disagree": 0, "too_close_to_tell": 1}, "on_each_pair's_order": {"agree": 3, "disagree": 0}, "mean_difference": 2.57, "mean_absolute_difference_as_percent_of_the_mean_size": 27.3, "mean_absolute_difference_in_changes_between_members_as_percent_of_their_mean_size": 31.7}}}]}